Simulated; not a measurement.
{"title": "Nb dissolved in TaC", "series": ["Guests in TaC, between the sites", "Guests in TaC, on the Ta site", "Nb in conducting carbides, between the sites", "Nb in conducting carbides, on a metal's site"], "method": "Plane-wave PAW DFT in our DFT code, in a neutral periodic cell of the ideal crystal, of fixed size, at 0 K, with no zero-point energy or spin–orbit coupling. The learned potential PET-OMat-S 1.0 proposed starting structures, and gives none of the values. r²SCAN relaxed them with quicker settings: a 2×2×2 k-mesh, a smearing of 0.2 eV, coarser grids, larger cores for a host's late metals, and plane waves that fade out around 390 eV. r²SCAN's energies are single points at those structures, on a 5×5×5 mesh (interpolated from a coarser one) with that cutoff at 390 eV and a search for lower electronic and magnetic states, and are extrapolated from a smearing of 0.1 eV to none. PBEsol, RPBE and optB86b-vdW gave single points on the coarse mesh, with spin only where r²SCAN has moments and with those structures stretched to each one's own lattice, and take r²SCAN's correction for the mesh. Tantalum has 13 valence electrons.", "definitions": "A solution energy is that of putting one guest atom in the crystal, and is positive where that costs energy. The guest comes from body-centred cubic Nb. A removed host atom goes to a reservoir at either of two limits. Each is where the host meets that pure element (body-centred cubic Ta; diamond) or, if that comes first, where the other element's vacancies cost nothing. Each method has its own limits, which are named as in r²SCAN. These are outer bounds, which ignore antisites, the host's other compounds and any that the guest would form. A relaxation volume is by how much the defect would swell a free crystal, from the cell's pressure. The strain energy is roughly what that swelling would take off the solution energy, and hasn't been taken off. A route's highest saddle includes the making of any vacancy, and so is its activation energy in equilibrium, along its easiest direction. Routes and sites that aren't listed aren't compared, and may be lower.", "known_errors": "These solution energies haven't been checked against measurements. Interstitials' barriers in compounds haven't been checked against measurements. In tests, a final mesh 1.6 times as dense moved 9 solution energies by 0.03 eV on average (0.9% of their size, and 0.06 eV at most). Cells of twice the size moved 15 solution energies by 0.05 eV on average (1.4% of their size, and 0.19 eV at most). VASP in our DFT code's place moved 9 solution energies by 0.01 eV on average (0.3% of their size, and 0.03 eV at most).", "host": {"name": "TaC", "structure": "rock salt", "space_group": "Fm-3m (225)", "r²SCAN lattice constants, Å": [4.462, 4.462, 4.462], "r²SCAN bulk modulus, GPa": 336, "supercell": "128 sites, at least 12.62 Å from their images", "formation energy, eV per atom": {"r²SCAN": -0.74, "PBEsol": -0.68, "RPBE": -0.65, "optB86b-vdW": -0.7}, "r²SCAN mean Bader charges, e": {"Ta": 2.01, "C": -2.01}, "r²SCAN chemical potentials, in eV from the pure elements'": {"Ta-rich (where C vacancies cost nothing)": {"Ta": -0.85, "C": -0.63}, "C-rich": {"Ta": -1.48, "C": 0.0}}}, "sites": {"on the Ta site": {"solution energy, eV": {"against pure Ta": {"r²SCAN": 0.05, "PBEsol": 0.07, "RPBE": 0.05, "optB86b-vdW": 0.05}, "Ta-rich (where C vacancies cost nothing)": {"r²SCAN": -0.79, "PBEsol": -0.87, "RPBE": -0.84, "optB86b-vdW": -0.75}, "C-rich": {"r²SCAN": -1.42, "PBEsol": -1.3, "RPBE": -1.26, "optB86b-vdW": -1.34}}, "agreement": "r²SCAN, PBEsol, RPBE and optB86b-vdW put its value against pure Ta from 0.05 to 0.07 eV, a spread of 40% of r²SCAN's value.", "in r²SCAN": {"guest's nearest atoms' distances, Å": {"C": [2.25, 2.25, 2.25, 2.25, 2.25, 2.25]}, "guest's Bader charge, e": 1.81, "guest's Bader volume, Å³": 10.8, "guest's moment, μB": 0.0, "relaxation volume, Å³": 0.3, "those distances in the perfect crystal, Å": {"C": [2.23, 2.23, 2.23, 2.23, 2.23, 2.23]}, "guest's distance from the site, Å": 0.0, "largest move of a host atom, Å": 0.02, "strain energy of the fixed cell, eV": 0.0, "atoms around the guest (x y z from it, Å)": "C 0.00 0.00 -2.25; C 0.00 0.00 2.25; C 0.00 -2.25 0.00; C -2.25 0.00 0.00; C 2.25 0.00 0.00; C 0.00 2.25 0.00; Ta 0.00 2.23 -2.22; Ta 2.23 0.00 -2.22; Ta 2.23 0.00 2.23; Ta 0.00 2.23 2.22; Ta -2.23 0.00 -2.23; Ta 0.00 -2.23 -2.23; Ta -2.23 0.00 2.23; Ta 2.23 -2.23 0.00; Ta 0.00 -2.23 2.23; Ta -2.23 2.23 0.00; Ta 2.23 2.23 0.00; Ta -2.23 -2.23 0.00"}}, "added, as an interstitial": {"solution energy, eV": {"r²SCAN": 11.83, "PBEsol": 11.87, "RPBE": 11.42, "optB86b-vdW": 11.63}, "agreement": "r²SCAN, PBEsol, RPBE and optB86b-vdW put it from 11.42 to 11.87 eV, a spread of 4% of r²SCAN's value.", "in r²SCAN": {"form": "The guest lies off the sites, 1.07 Å from the nearest. Empty or shared site: Ta (1.1 Å from the guest). An atom of Ta (2.3 Å from the guest) lies off the sites, 2.01 Å from an atom of C.", "guest's nearest atoms' distances, Å": {"C": [2.02, 2.02, 2.03], "Ta": [2.25, 2.61, 2.63, 2.63]}, "guest's Bader charge, e": 0.99, "guest's Bader volume, Å³": 11.4, "guest's moment, μB": 0.0, "relaxation volume, Å³": 28.5, "atoms around the guest (x y z from it, Å)": "C 1.84 -0.60 0.58; C -0.60 1.84 0.58; C -0.59 -0.59 -1.85; Ta -1.31 -1.31 1.28; Ta 1.79 1.79 0.68; Ta -0.70 1.79 -1.79; Ta 1.79 -0.70 -1.79; C 1.61 1.61 -1.63; C -0.65 -0.65 3.07; C -3.10 -0.65 0.64; C -0.65 -3.10 0.64; Ta -0.62 1.60 2.82; Ta 1.60 -0.62 2.82; Ta 1.60 -2.83 0.61; Ta -2.83 1.60 0.61; Ta -0.62 -2.83 -1.61; Ta -2.83 -0.62 -1.61", "strain energy of the fixed cell, eV": 0.6}}}, "compared": {"Ta-rich (where C vacancies cost nothing)": {"lowest of these sites": {"r²SCAN": "Ta site", "PBEsol": "Ta site", "RPBE": "Ta site", "optB86b-vdW": "Ta site"}, "each route's highest saddle over the guest on its lowest site, eV": {"as an interstitial": {"r²SCAN": 12.99, "PBEsol": 13.16, "RPBE": 12.65, "optB86b-vdW": 12.78}}}, "C-rich": {"lowest of these sites": {"r²SCAN": "Ta site", "PBEsol": "Ta site", "RPBE": "Ta site", "optB86b-vdW": "Ta site"}, "each route's highest saddle over the guest on its lowest site, eV": {"as an interstitial": {"r²SCAN": 13.62, "PBEsol": 13.59, "RPBE": 13.07, "optB86b-vdW": 13.38}}}}, "run_times": ["r²SCAN relaxation of the perfect supercell, in our DFT code (128 atoms): 65 s on 16 vCPUs (AMD EPYC).", "r²SCAN single points at the full cutoff, on the fine mesh with a search for lower electronic states, and on the coarse mesh, in our DFT code (128 atoms): 639 s on 16 vCPUs (AMD EPYC).", "single points in PBEsol, RPBE, optB86b-vdW, in our DFT code (128 atoms): 100 s on 8 vCPUs (AMD EPYC).", "relaxations of a reference crystal or molecule in each functional, in our DFT code, 8 runs (1 to 8 atoms): 4 to 12 s each on 8 vCPUs (AMD EPYC).", "a search for single sites' forms with the learned potential PET-OMat-S 1.0, which only proposes structures (128 atoms): 95 s on 4 vCPUs (AMD EPYC).", "r²SCAN relaxations of one site, in our DFT code (128 atoms): 261 s on 8 vCPUs (Intel Xeon 6975P-C).", "r²SCAN single points at the full cutoff, on the fine mesh with a search for lower electronic states, and on the coarse mesh, in our DFT code, 5 runs (128 to 129 atoms): 29 to 39 s each on one H100.", "single points in PBEsol, RPBE, optB86b-vdW, in our DFT code, 2 runs (128 to 129 atoms): 11 to 21 s each on one H100.", "a search for forms and paths with the learned potential PET-OMat-S 1.0, which only proposes structures (129 atoms): 1,371 s on 8 vCPUs (AMD EPYC).", "a stretch of the search for the lowest path, which is many r²SCAN relaxations and elastic bands, in our DFT code (129 atoms): 184 s on one H100."]}